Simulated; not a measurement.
{"property": "segregation of a dopant, solute or vacancy to a planar fault", "host": "W", "host_structure": "bcc", "fault": "top of the slip by 1/2[1 -1 1] on (1 1 0)", "guest": "Ag on a site of W", "series": ["Guests on sites of W at the top of the slip by 1/2[1 -1 1] on (1 1 0) in bcc W"], "definition": "A segregation energy is that of the cell with the guest at a site, less that with it at the reference, 10.2 Å from the fault's middle. A negative one means that the fault binds the guest. The crystal has slipped by 0.50 of the vector, where its energy is highest, so a negative one lowers the barrier to slip.", "method": "r²SCAN, with plane waves and PAW, in a fixed periodic cell of 120 sites, in which the faults lie 23 Å apart and the guest 9.0 Å from its images. The learned potential PET-MAD, which knows no charge, relaxed 15 starts, with the guest or its neighbours pushed off each site. r²SCAN relaxed every atom, from each ideal site, keeping each start's symmetry, with each atomic plane's centre held sideways. The plane waves faded out smoothly about a cutoff of 420 eV, with Gaussian smearing of 0.2 eV, and energies are taken to zero width. It was relaxed on 4×3×1 k-points, and its energy is on 7×6×2 (generalised). The DFT code's search for lower electronic states ran on each final structure, on the coarser mesh, and included magnetic ones. PBEsol and RPBE repeated the main sites as single points on r²SCAN's structures, at 330 and 330 eV. The structures were scaled by 0.995 for PBEsol and 1.009 for RPBE, which brings the pure host to that functional's own volume. There is no spin–orbit coupling, and no vibration or temperature. Neighbours are listed out to 3.35 Å, or to 1.22 times the nearest one's distance if that is more.", "known_errors": "These segregation energies haven't been checked against measurements. Wider or longer cells, or denser k-meshes, moved the energies of ten substitutional solutes in nonmagnetic elemental metals by 0.005 eV (5%) on average, and at most by 0.02. Larger cells weren't tried in compounds. A search with three times the starts and no symmetry changed one of 13 cases drawn at random, none of them an interstitial, by over 0.01 eV. That was Ni in TiN, by 0.06, which can leave its site in several directions. A metal's expansion is an estimate, corrected by the finer mesh's stress and a guessed stiffness, and can differ by 0.05 Å from its relaxed structure's.", "doubts": ["Some of these results are doubtful; see the notes after them."], "segregation_energy_on_the_site_nearest_the_fault's_middle_eV": {"r2SCAN": -1.099, "PBEsol": -1.003, "RPBE": -0.984}, "agreement": "The methods agree on the sign. They span 0.115, or 11% of their mean size.", "sites": [{"height_ang": -1.22, "segregation_energy_eV": {"r2SCAN": -1.099, "PBEsol": -1.003, "RPBE": -0.984}, "r2SCAN": {"without_the_guest": {"neighbours_ang": "6 W at 2.744, 2 W at 2.796, 4 W at 3.169", "bader_charge_e": 0.0}, "neighbours_ang": "3 W at 2.781, 3 W at 2.785, 2 W at 2.825, 3 W at 3.137, 1 W at 3.140", "move_off_the_site_ang": 0.01, "bader_charge_e": -0.53, "segregation_on_the_coarser_mesh_eV": -1.131}}, {"height_ang": -3.46, "segregation_energy_eV": {"r2SCAN": -0.205, "PBEsol": -0.145, "RPBE": -0.156}, "r2SCAN": {"without_the_guest": {"neighbours_ang": "2 W at 2.738, 6 W at 2.744, 2 W at 3.164, 4 W at 3.169", "bader_charge_e": 0.0}, "neighbours_ang": "2 W at 2.785, 3 W at 2.789, 2 W at 2.796, 1 W at 2.800, 2 W at 3.104, 1 W at 3.139, 1 W at 3.145, 2 W at 3.157", "move_off_the_site_ang": 0.03, "bader_charge_e": -0.52, "segregation_on_the_coarser_mesh_eV": -0.19}}, {"height_ang": -5.69, "segregation_energy_eV": {"r2SCAN": 0.053}, "r2SCAN": {"without_the_guest": {"neighbours_ang": "2 W at 2.738, 6 W at 2.744, 4 W at 3.166, 2 W at 3.169", "bader_charge_e": 0.0}, "neighbours_ang": "4 W at 2.783, 4 W at 2.788, 5 W at 3.137, 1 W at 3.145", "move_off_the_site_ang": 0.01, "bader_charge_e": -0.51, "segregation_on_the_coarser_mesh_eV": 0.066}}, {"height_ang": -7.93, "segregation_energy_eV": {"r2SCAN": 0.034}, "r2SCAN": {"without_the_guest": {"neighbours_ang": "8 W at 2.745, 6 W at 3.169", "bader_charge_e": 0.0}, "neighbours_ang": "1 W at 2.781, 4 W at 2.787, 3 W at 2.792, 4 W at 3.138, 2 W at 3.143", "move_off_the_site_ang": 0.01, "bader_charge_e": -0.51, "segregation_on_the_coarser_mesh_eV": 0.063}}, {"height_ang": -10.18, "role": "the reference", "stands_at_eV": 0.0, "r2SCAN": {"without_the_guest": {"neighbours_ang": "8 W at 2.744, 6 W at 3.169", "bader_charge_e": 0.0}, "neighbours_ang": "2 W at 2.785, 5 W at 2.789, 1 W at 2.793, 3 W at 3.137, 3 W at 3.142", "move_off_the_site_ang": 0.0, "bader_charge_e": -0.51}}], "change_in_the_fault's_energy_for_each_percent_of_those_sites_mJ_per_m2": {"about": "It's an estimate for dilute guests spread at random, with no segregation. One part sums the energies on the 6 atomic planes of W nearest the fault, and is uncertain by about 4.6, from the reference alone. The other is from the clean fault's energies in the DFT code under biaxial strains of ±2%, as each per cent changes the lattice by +0.022%, taken as alike along all axes.", "r2SCAN": -56.0, "its_parts": {"from_the_sites": -56.4, "from_the_lattice": 0.4}}, "relaxation_volume_at_the_reference_from_the_cell's_pressure_r2SCAN_ang3": 1.0, "clean_fault_r2SCAN": {"energy_mJ_per_m2": 1942, "expansion_along_the_normal_ang": 0.18, "volume_for_each_site_ang3": 16.04}, "perfect_crystal_r2SCAN": {"space_group": "Im-3m (229)", "unstrained_cell_to_which_the_indices_refer": {"a_ang": 3.169, "b_ang": 3.169, "c_ang": 3.169, "alpha": 90.0, "beta": 90.0, "gamma": 90.0}, "bulk_modulus_at_fixed_shape_and_sites_GPa": 319}, "structures_r2SCAN": {"about": "The atoms are those nearest the guest, in Å from it, with z along the fault's normal.", "cell_ang": [[7.318, -5.175, 0.0], [1.83, 10.35, 0.0], [0.457, -1.294, 22.59]], "at_a_height_of_-1.22_ang": ["Ag 0.000 0.000 0.000", "W 0.927 1.309 -2.269", "W -0.930 -1.311 -2.269", "W 2.782 -0.006 0.044", "W 1.390 -0.011 2.412", "W -2.784 0.001 0.041", "W -1.396 0.010 2.411", "W -0.938 2.662 -0.023", "W 0.933 -2.668 -0.025", "W 1.799 2.567 -0.022", "W -1.803 -2.567 -0.022", "W 1.805 -1.276 -2.229", "W -1.809 1.274 -2.229", "W 0.476 2.602 2.431", "W -0.480 -2.604 2.431", "W 2.276 -2.558 2.400", "W -2.277 2.559 2.406", "W 3.658 -2.585 -0.041", "W 3.659 1.289 -2.251", "W -3.663 -1.293 -2.253", "W -0.001 0.000 -4.492", "W -0.009 3.886 -2.255", "W 0.005 -3.888 -2.256", "W 3.207 2.589 2.408", "W -3.210 -2.593 2.410", "W 4.125 0.001 2.453", "W 0.458 -1.290 4.654", "W -0.461 1.288 4.655"], "at_the_reference": ["Ag 0.000 0.000 0.000", "W -0.933 2.622 -0.001", "W 2.787 -0.007 -0.001", "W 0.929 1.311 -2.278", "W 0.929 1.310 2.279", "W 0.928 -2.630 0.000", "W -0.934 -1.319 -2.275", "W -2.791 -0.001 0.001", "W -0.933 -1.318 2.279", "W 1.811 2.559 -0.001", "W -1.812 1.277 -2.219", "W 1.809 -1.284 -2.219", "W -1.815 1.278 2.224", "W -1.815 -2.565 -0.001", "W 1.811 -1.285 2.224", "W 3.657 -2.591 0.000", "W -0.004 3.882 -2.241", "W 3.662 1.289 -2.242", "W -0.003 3.881 2.245", "W 3.662 1.290 2.245", "W -3.666 -1.296 -2.242", "W 0.000 -3.888 -2.241", "W -0.002 -0.003 4.489", "W -0.002 -0.003 -4.489", "W -0.001 -3.888 2.245", "W -3.666 -1.296 2.245"]}, "notes_on_the_results": {"doubts": ["The two farthest sites differ by 0.034 eV, or 3% of the largest energy near the fault, so the reference is that uncertain."]}, "run_times": ["r²SCAN relaxation of the perfect crystal, in the DFT code (1 atoms): 11 s on 8 vCPUs (AMD EPYC).", "r²SCAN single points of the perfect crystal, in the DFT code (10 atoms): 65 s on 8 vCPUs (AMD EPYC).", "r²SCAN relaxations and single points along a slip, in the DFT code (10 atoms): 634 s on 16 vCPUs (AMD EPYC).", "a search of a guest's sites and forms on the learned potential PET-MAD (120 atoms): 38 s on 16 vCPUs (AMD EPYC).", "r²SCAN runs of the wide cell without a guest, in the DFT code, 2 runs (120 atoms): 450 to 864 s each on 16 vCPUs (AMD EPYC, AMD EPYC 9755).", "r²SCAN relaxation and single point of a guest at one site, in the DFT code, 5 runs (120 atoms): 2,274 to 2,619 s each on 16 vCPUs (Intel Xeon 6975P-C).", "PBEsol search for the perfect crystal's volume, in the DFT code (1 atoms): 5 s on 8 vCPUs (AMD EPYC).", "PBEsol single points on r²SCAN's structures, in the DFT code, 3 runs (120 atoms): 696 to 966 s each on 16 vCPUs (Intel Xeon, Intel Xeon 6975P-C).", "RPBE search for the perfect crystal's volume, in the DFT code (1 atoms): 5 s on 8 vCPUs (AMD EPYC).", "RPBE single points on r²SCAN's structures, in the DFT code, 3 runs (120 atoms): 733 to 1,900 s each on 16 vCPUs (AMD EPYC, Intel Xeon, Intel Xeon 6975P-C)."]}